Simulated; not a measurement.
{"material": "P4mm PbTiO₃(210) on P-1 Nb₂Se₉(001)", "family": "junctions of semiconductors and insulators", "design": {"substrate": "Nb2Se9", "film": "PbTiO3", "fit": 1}, "method": "One abrupt interface between two stoichiometric slabs in vacuum, at 0 K, with the film strained to the substrate. Indices are on the axes of each space group's standard setting. Each crystal was relaxed beforehand in r²SCAN+rVV10 in VASP. The learned potential PET-MAD ranked its faces and endings, and with D3 chose the arrangement, and but for magnetic metals and some other magnets set the film's thinning and inner displacements and each slab's far face, which DFT holds as they are. r²SCAN+rVV10 in our DFT code (PAW, 480 eV, dipole correction) relaxed up to 6 Å on each side of the interface, and the same atoms of each slab alone, for up to three pairs of endings. The values are those of the pair with the highest work of separation less the cost of its two cuts, which is the potential's less what the bare slabs gain in DFT. Band edges are those of the unstrained bulk crystals in HSE06, plus any spin–orbit shift from r²SCAN in VASP, lined up by the atoms' potentials in each slab's middle, and followed to the interface along any field there.", "check_against_measurements": {"summary": "The valence offsets were compared with published measurements on 103 pairs, whatever face was measured, and the conduction offsets on 40, many of them derived from measured gaps. They were 0.91 and 0.93 eV off (root mean square). Half of the valence offsets were within 0.38 eV, but 19 missed by over 1 eV, and the worst by 3.9 eV. Sorted afterwards, those with a face that is said to be made neutral by a partly filled plane, or with a warning of a field, did no better than predicting no change, and those with a gap of over 6 eV were about 1.2 eV off. The work and the dipole are unchecked. About a fifth of the library was added after this comparison: most of its magnets, ordered alloys and semimetals, every crystal of over 24 atoms, and those with Pr, Nd or a noble gas.", "properties": {"valence offset": {"bar": "missed, with a mean error in a change of 0.92 eV, against a bar of 0.35 and 1.76 for predicting no change", "least_change_taken_as_resolved": "0.95 eV"}, "conduction offset": {"bar": "missed, with a mean error in a change of 0.70 eV, against a bar of 0.35 and 1.42 for predicting no change", "least_change_taken_as_resolved": "0.95 eV"}}}, "warnings": ["Nothing tests how far the two crystals would react in time, or whether this interface could be grown. Other faces, endings or oxygen contents can give very different values."], "caution": "Some of these results are doubtful; see the notes after them.", "substrate": {"formula": "Nb2Se9", "space_group": "P-1", "lattice_lengths_A": [8.204, 8.385, 8.469], "face": "(001)", "cells_in_the_ending": 1, "outer_planes_before_relaxing": "Se₂, NbSe₂ at 2.3 Å (the cut goes through a plane of Se₄, and leaves it partly filled, with Se₂)", "on_the_relaxed_bare_face": "each element's outermost atom lies at a depth of 0.0 Å for Se and 2.0 Å for Nb", "hse06_gap_eV": 1.49, "r2scan_rvv10_gap_without_spin_orbit_coupling_eV": 0.92, "spin_orbit_coupling_included": true, "bare_ionisation_energy_eV": 6.03, "bare_electron_affinity_eV": 4.54}, "film": {"formula": "PbTiO3", "space_group": "P4mm", "lattice_lengths_A": [3.895, 3.895, 4.133], "face": "(210)", "cells_in_the_ending": 1, "outer_planes_before_relaxing": "TiO₂, PbO at 0.9 Å, TiO₂ at 1.7 Å, PbO at 2.6 Å", "on_the_relaxed_bare_face": "each element's outermost atom lies at a depth of 0.0 Å for O, 0.6 Å for Ti and 1.2 Å for Pb", "note": "The lattice lengths are the unstrained crystal's, and the bare levels the strained film's.", "hse06_gap_eV": 2.86, "r2scan_rvv10_gap_without_spin_orbit_coupling_eV": 2.0, "spin_orbit_coupling_included": true, "bare_ionisation_energy_eV": 6.1, "bare_electron_affinity_eV": 3.24}, "fit": "2 cells of PbTiO₃(210) on 1 of Nb₂Se₉(001), with [001] along [100], in 68.7 Å² and 176 atoms; the film is strained by +0.2% and −4.7% in the plane and +1.9% along its normal", "values": {"valence_offset_eV": 0.02, "conduction_offset_eV": 1.39, "work_of_separation_J_per_m2": 0.45, "shortest_distance_across_A": 2.13, "interface_dipole_eV": 0.09, "alignment": "between types I and II, as the two valence edges are nearly level"}, "standard_errors": {}, "definitions": {"valence_offset_eV": "The film's valence edge less the substrate's.", "conduction_offset_eV": "The film's conduction edge less the substrate's.", "work_of_separation_J_per_m2": "The energy to part the interface into two relaxed slabs, with the film still strained.", "shortest_distance_across_A": "The shortest distance between an atom of the substrate and one of the film.", "interface_dipole_eV": "How far joining raises the film's levels against the substrate's, from where a common vacuum level puts them."}, "search": ["the learned potential PET-MAD, with D3's dispersion, relaxed 32 placings of 2 pairs of endings, and has a work of separation of 0.56 J/m² for this one", "Nb₂Se₉ ends, before relaxing and in one cell of its face, in Se₂, NbSe₂ at 2.3 Å (the cut goes through a plane of Se₄, and leaves it partly filled, with Se₂)", "PbTiO₃ ends, before relaxing and in one cell of its face, in TiO₂, PbO at 0.9 Å, TiO₂ at 1.7 Å, PbO at 2.6 Å"], "other_endings": ["in the same DFT with PbTiO₃ ending in PbO, TiO₂ at 0.9 Å, PbO at 1.7 Å, TiO₂ at 2.6 Å, which ranks 0.30 J/m² behind: valence offset +0.05 eV, conduction offset +1.42 eV, dipole −0.53 eV and work of separation 0.13 J/m², with a bare ionisation energy of 5.45 eV for PbTiO₃ and O–Se nearest across (its joined cell's furthest atom, of Se, moved 1.63 Å; less sure, for next to no gap in the joined cell, states deep in a bare slab's gap, a rearranged joined cell and a rearranged bare slab)"], "bonding": "shortest distance across 2.13 Å (O–Se, the film's atom first); contacts within 1.17 times their covalent radii and 0.7 Å of both atoms' shortest: O–Se 1.5 per nm² at 2.13 Å, Ti–Se 2.9 per nm² at 2.62–3.05 Å", "structure": {"cell_A": [[8.204, 0.0, 0.0], [-0.328, 8.379, 0.0], [0.0, 0.0, 60.48]], "symbols": "Se Se Se Se Nb Se Se Se Nb Se Se Se Se Nb Se Se Se Se Se Nb Se Se Se Se Nb Se Se Se Se Se Nb Se Se Se Se Nb Se Se Se Se Se Nb Se Se Se Se Nb Se Se Se Se Se Nb Se Se Se Se Nb Se Se Se Nb Se Se Se Se Pb O Ti O O Pb O Ti O O Pb O Ti O O Pb O Ti O O Pb O Ti O O Pb O Ti O O Pb O Ti O O Pb O Ti O O Pb O Ti O O Pb O Ti O O Pb O Ti O O Pb O Ti O O Pb O Ti O O Pb O Ti O O Pb O Ti O O Pb O Ti O O Pb O Ti O O Pb O Ti O O Pb O Ti O O Pb O Ti O O Pb O Ti O O Pb O Ti O O", "substrate_atoms": 66, "positions_from_the_learned_potential_A": [[4.67, 4.09, 6.57], [6.63, 2.85, 6.62], [1.27, 1.84, 8.65], [4.17, 0.46, 8.49], [5.07, 2.66, 8.61], [2.61, 3.65, 9.33], [7.26, 2.11, 9.89], [1.62, 7.34, 10.82], [2.87, 1.46, 10.81], [5.16, 2.91, 11.16], [0.77, 2.37, 12.09], [3.61, 7.69, 11.96], [7.1, 7.56, 12.74], [1.73, 0.14, 13.16], [2.81, 2.48, 13.28], [6.26, 0.4, 14.38], [1.56, 6.19, 14.58], [5.1, 5.22, 14.61], [7.13, 4.11, 14.69], [7.18, 6.67, 15.34], [0.46, 0.72, 15.46], [2.6, 8.11, 15.48], [2.4, 3.19, 16.88], [4.87, 2.21, 16.9], [6.03, 4.63, 17.02], [6.08, 7.2, 17.66], [-0.09, 6.08, 17.75], [3.45, 5.12, 17.78], [7.28, 2.52, 17.98], [2.61, 0.33, 19.14], [3.59, 2.77, 19.2], [6.09, 3.76, 19.62], [1.4, 3.68, 20.34], [4.57, 0.6, 20.36], [8.08, 0.53, 21.08], [2.38, 1.51, 21.5], [3.36, 3.96, 21.55], [6.89, 1.77, 22.72], [2.19, 7.55, 22.91], [5.73, 6.58, 22.94], [7.77, 5.47, 23.03], [7.82, 8.04, 23.67], [1.1, 2.08, 23.8], [3.57, 1.1, 23.82], [3.04, 4.55, 25.21], [5.51, 3.57, 25.23], [6.66, 5.99, 25.36], [7.04, 0.18, 26.0], [0.54, 7.45, 26.09], [4.09, 6.48, 26.12], [7.92, 3.88, 26.31], [3.26, 1.75, 27.32], [4.25, 4.13, 27.54], [6.74, 5.1, 27.95], [2.01, 4.86, 28.79], [5.28, 1.89, 28.51], [0.9, 1.32, 29.29], [3.16, 2.7, 29.82], [4.0, 5.22, 29.94], [7.03, 2.05, 30.71], [3.59, 0.45, 31.2], [1.0, 1.09, 31.76], [1.8, 3.31, 32.33], [4.78, 2.35, 31.9], [7.19, 8.34, 33.53], [0.85, 7.1, 32.66], [6.96, 2.79, 53.53], [4.42, 7.36, 53.91], [5.05, 0.24, 52.73], [6.87, 0.53, 52.83], [4.62, 4.64, 52.83], [7.03, 6.2, 52.64], [4.74, 2.12, 52.44], [4.88, 3.76, 51.26], [6.73, 3.56, 51.31], [4.45, 7.83, 51.1], [7.14, 1.08, 50.12], [4.55, 5.26, 50.18], [4.8, 6.91, 49.36], [6.57, 6.98, 49.33], [4.66, 2.73, 49.41], [7.05, 4.39, 48.5], [4.72, 0.25, 48.51], [4.97, 1.91, 47.6], [6.77, 1.93, 47.61], [4.53, 6.13, 47.6], [6.92, 7.74, 46.72], [4.59, 3.6, 46.73], [4.84, 5.26, 45.83], [6.64, 5.28, 45.83], [4.72, 1.1, 45.83], [7.12, 2.71, 44.95], [4.46, 6.96, 44.96], [5.04, 0.23, 44.05], [6.84, 0.25, 44.06], [4.59, 4.46, 44.05], [6.99, 6.06, 43.17], [4.66, 1.93, 43.18], [4.91, 3.58, 42.28], [6.71, 3.6, 42.28], [4.46, 7.81, 42.28], [7.18, 1.04, 41.4], [4.53, 5.28, 41.41], [4.78, 6.94, 40.5], [6.57, 6.95, 40.51], [4.66, 2.78, 40.5], [7.06, 4.38, 39.55], [4.67, 0.27, 39.68], [5.0, 1.96, 38.73], [6.78, 1.88, 38.74], [4.52, 6.2, 38.73], [6.92, 7.57, 37.93], [4.71, 3.64, 37.98], [4.89, 5.21, 36.77], [6.71, 5.24, 37.03], [4.69, 1.09, 37.03], [6.83, 2.89, 35.88], [4.67, 6.94, 35.98], [4.62, 0.23, 35.45], [5.77, 1.12, 34.45], [4.85, 4.2, 35.3], [2.86, 2.79, 53.53], [0.32, 7.36, 53.91], [0.95, 0.24, 52.73], [2.77, 0.53, 52.83], [0.51, 4.64, 52.83], [2.93, 6.2, 52.64], [0.64, 2.12, 52.44], [0.78, 3.76, 51.26], [2.63, 3.56, 51.31], [0.35, 7.83, 51.1], [3.04, 1.08, 50.12], [0.45, 5.26, 50.18], [0.7, 6.91, 49.36], [2.46, 6.98, 49.33], [0.56, 2.73, 49.41], [2.95, 4.39, 48.5], [0.62, 0.25, 48.51], [0.87, 1.91, 47.6], [2.67, 1.93, 47.61], [0.43, 6.13, 47.6], [2.82, 7.74, 46.72], [0.49, 3.6, 46.73], [0.74, 5.26, 45.83], [2.54, 5.28, 45.83], [0.62, 1.1, 45.83], [3.02, 2.71, 44.95], [0.36, 6.96, 44.96], [0.94, 0.23, 44.05], [2.73, 0.25, 44.06], [0.49, 4.46, 44.05], [2.88, 6.06, 43.17], [0.56, 1.93, 43.18], [0.81, 3.58, 42.28], [2.6, 3.6, 42.28], [0.36, 7.81, 42.28], [3.08, 1.04, 41.4], [0.42, 5.28, 41.41], [0.68, 6.94, 40.5], [2.47, 6.95, 40.51], [0.56, 2.78, 40.5], [2.98, 4.35, 39.49], [0.62, 0.25, 39.6], [0.87, 1.93, 38.71], [2.63, 1.91, 38.74], [0.44, 6.15, 38.77], [2.8, 7.65, 38.1], [0.5, 3.61, 37.96], [0.78, 5.11, 36.82], [2.63, 5.09, 36.9], [0.65, 1.14, 36.74], [2.78, 3.2, 35.32], [0.56, 6.91, 36.15], [1.11, 0.07, 35.37], [2.83, 0.44, 34.94], [0.57, 4.19, 35.31]], "relaxed_positions_A": [[4.67, 4.09, 6.57], [6.63, 2.85, 6.62], [1.27, 1.84, 8.65], [4.17, 0.46, 8.49], [5.07, 2.66, 8.61], [2.61, 3.65, 9.33], [7.26, 2.11, 9.89], [1.62, 7.34, 10.82], [2.87, 1.46, 10.81], [5.16, 2.91, 11.16], [0.77, 2.37, 12.09], [3.61, 7.69, 11.96], [7.1, 7.56, 12.74], [1.73, 0.14, 13.16], [2.81, 2.48, 13.28], [6.26, 0.4, 14.38], [1.56, 6.19, 14.58], [5.1, 5.22, 14.61], [7.13, 4.11, 14.69], [7.18, 6.67, 15.34], [0.46, 0.72, 15.46], [2.6, 8.11, 15.48], [2.4, 3.19, 16.88], [4.87, 2.21, 16.9], [6.03, 4.63, 17.02], [6.08, 7.2, 17.66], [-0.09, 6.08, 17.75], [3.45, 5.12, 17.78], [7.28, 2.52, 17.98], [2.61, 0.33, 19.14], [3.59, 2.77, 19.2], [6.09, 3.76, 19.62], [1.4, 3.68, 20.34], [4.57, 0.6, 20.36], [8.08, 0.53, 21.08], [2.38, 1.51, 21.5], [3.36, 3.96, 21.55], [6.89, 1.77, 22.72], [2.19, 7.55, 22.91], [5.73, 6.58, 22.94], [7.77, 5.47, 23.03], [7.82, 8.04, 23.67], [1.1, 2.08, 23.8], [3.57, 1.1, 23.82], [3.04, 4.55, 25.21], [5.51, 3.57, 25.23], [6.66, 5.99, 25.36], [7.04, 0.18, 26.0], [0.54, 7.45, 26.09], [4.09, 6.48, 26.12], [7.92, 3.88, 26.31], [3.29, 1.76, 27.34], [4.25, 4.14, 27.51], [6.74, 5.12, 27.95], [2.03, 4.88, 28.82], [5.3, 1.93, 28.63], [0.82, 1.41, 29.26], [3.13, 2.66, 29.86], [4.04, 5.13, 29.97], [6.92, 2.27, 30.9], [3.51, 0.36, 31.12], [0.91, 1.01, 31.72], [1.9, 3.11, 32.43], [4.64, 2.25, 32.0], [7.1, 8.3, 33.47], [0.89, 7.07, 32.6], [6.97, 2.81, 53.51], [4.43, 7.37, 53.89], [5.06, 0.25, 52.71], [6.89, 0.54, 52.81], [4.63, 4.65, 52.81], [7.04, 6.21, 52.63], [4.76, 2.13, 52.42], [4.9, 3.77, 51.24], [6.75, 3.57, 51.29], [4.46, 7.84, 51.08], [7.16, 1.1, 50.1], [4.56, 5.27, 50.16], [4.81, 6.92, 49.35], [6.58, 6.99, 49.31], [4.67, 2.75, 49.39], [7.06, 4.4, 48.48], [4.74, 0.26, 48.49], [4.99, 1.92, 47.58], [6.78, 1.94, 47.59], [4.54, 6.14, 47.58], [6.93, 7.75, 46.7], [4.6, 3.62, 46.71], [4.85, 5.27, 45.81], [6.65, 5.29, 45.81], [4.74, 1.12, 45.81], [7.13, 2.72, 44.93], [4.47, 6.97, 44.94], [5.05, 0.24, 44.03], [6.85, 0.26, 44.04], [4.61, 4.47, 44.03], [7.0, 6.08, 43.15], [4.67, 1.94, 43.16], [4.92, 3.6, 42.26], [6.72, 3.61, 42.26], [4.47, 7.82, 42.26], [7.2, 1.05, 41.38], [4.54, 5.29, 41.39], [4.79, 6.95, 40.48], [6.59, 6.97, 40.49], [4.67, 2.79, 40.48], [7.07, 4.41, 39.57], [4.7, 0.28, 39.62], [5.0, 1.96, 38.72], [6.78, 1.91, 38.68], [4.56, 6.2, 38.71], [6.91, 7.62, 37.94], [4.64, 3.64, 37.93], [4.91, 5.23, 36.78], [6.73, 5.21, 37.01], [4.73, 1.14, 36.94], [6.87, 2.91, 35.89], [4.72, 6.95, 35.95], [4.63, 0.21, 35.41], [5.84, 1.03, 34.36], [4.81, 4.18, 35.33], [2.87, 2.81, 53.51], [0.33, 7.37, 53.89], [0.96, 0.25, 52.71], [2.78, 0.54, 52.81], [0.53, 4.65, 52.81], [2.94, 6.21, 52.63], [0.65, 2.13, 52.42], [0.79, 3.77, 51.24], [2.64, 3.57, 51.29], [0.36, 7.84, 51.08], [3.05, 1.1, 50.1], [0.46, 5.27, 50.16], [0.71, 6.92, 49.35], [2.48, 6.99, 49.31], [0.57, 2.75, 49.39], [2.96, 4.4, 48.48], [0.63, 0.26, 48.49], [0.88, 1.92, 47.58], [2.68, 1.94, 47.59], [0.44, 6.14, 47.58], [2.83, 7.75, 46.7], [0.5, 3.62, 46.71], [0.75, 5.27, 45.81], [2.55, 5.29, 45.81], [0.63, 1.12, 45.81], [3.03, 2.72, 44.93], [0.37, 6.97, 44.94], [0.95, 0.24, 44.03], [2.75, 0.26, 44.04], [0.5, 4.47, 44.03], [2.9, 6.08, 43.15], [0.57, 1.94, 43.16], [0.82, 3.6, 42.26], [2.62, 3.61, 42.26], [0.37, 7.82, 42.26], [3.09, 1.05, 41.38], [0.44, 5.29, 41.39], [0.69, 6.95, 40.48], [2.48, 6.97, 40.49], [0.57, 2.79, 40.48], [2.98, 4.38, 39.55], [0.62, 0.26, 39.57], [0.86, 1.96, 38.72], [2.64, 1.93, 38.66], [0.45, 6.17, 38.74], [2.77, 7.61, 38.07], [0.52, 3.61, 37.93], [0.74, 5.14, 36.79], [2.6, 5.2, 36.96], [0.64, 1.14, 36.68], [2.86, 3.06, 35.93], [0.5, 6.92, 36.07], [1.09, 0.08, 35.31], [2.84, 0.41, 34.91], [0.62, 4.16, 35.32]], "largest_force_eV_per_A": 0.042}, "notes_on_the_results": {"warnings": ["Alone, the slab of Nb₂Se₉ has states deep in its gap, as a face that isn't fully reconstructed does. Its bare levels, the dipole and the work may therefore be far from a real surface's, and so may the line-up where the crystals hardly bond.", "Alone, the slab of PbTiO₃ carries a field, by which its bare levels were moved 0.14 eV.", "The joined cell has next to no gap in r²SCAN, so the offsets depend on how the states there are filled.", "The joined cell has rearranged, moving an atom of Se in Nb₂Se₉ by 2.5 Å and an atom of O in PbTiO₃ by 1.5 Å, and another search could end elsewhere."]}, "run_times": ["structure search with the learned potential PET-MAD and D3 (176 atoms): 865 s on 16 vCPUs (AMD EPYC).", "r²SCAN+rVV10 potentials and edges of a bulk crystal in our DFT code, 2 runs (5 to 22 atoms): 4 to 24 s each on 16 vCPUs (AMD EPYC).", "HSE06 band edges of a bulk crystal in our DFT code (22 atoms): 25 s on 60 vCPUs (AMD EPYC).", "HSE06 band edges of a bulk crystal in our DFT code (5 atoms): 10 s on 16 vCPUs (AMD EPYC).", "r²SCAN+rVV10 relaxation of a slab in our DFT code, 5 runs (66 to 176 atoms): 61 to 1,183 s each on 16 vCPUs (AMD EPYC, Intel Xeon).", "r²SCAN+rVV10 single point of a slab in our DFT code, 2 runs (176 atoms): 552 to 645 s each on 60 vCPUs (AMD EPYC).", "r²SCAN+rVV10 single point of a slab in our DFT code, 3 runs (66 to 110 atoms): 93 to 326 s each on 16 vCPUs (AMD EPYC, Intel Xeon)."]}